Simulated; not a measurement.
{"formula": "Cs2CePd3S6", "space_group": "Fmmm", "property": "orbital make-up of the electronic states", "method": {"name": "r²SCAN+rVV10, with Löwdin's projections of the states", "program": "our DFT code", "known_error": "In our tests on 61 crystals, our DFT code and VASP agreed within 0.05 eV on a centre and 1 point on a share nine times in ten, but another choice of orbitals often changes a share by 10 to 60% of itself, and typically moves a centre by 0.1 eV, or by 0.3 for an early metal's d and 0.7 for a metal's p."}, "notes": ["Our DFT code projects the states on free atoms' orbitals, made orthogonal by Löwdin's method, and our own script averages over energy, so counts and shares are approximate.", "A shell's centre is the mean energy of the middle 80% of its filled states, over all its element's atoms, and its marks are the means around their 10% and 90% points. Its count includes its share of the bonds, so a formally empty shell has one too.", "Energies are from the valence-band top, and states are counted down to −12 eV, or −17 for Cs 5p, Ce 5d and S 3p. A shell may have gaps between its marks, so its centre is a mean and needn't be a level. Weight in a distant band can pull a mark far out, and the centre too.", "The shares of the highest filled and the lowest empty state are means over any states that are degenerate with them. Those within 0.3 eV can differ, since a flatter band nearby can outweigh that state.", "The rest of the states lies in shells that aren't named, such as most elements' outer s, or in no orbital, as between the atoms. Most metals' empty p shells aren't projected on, so their neighbours' counts and shares take in part of that weight.", "The empty d shell of Cs isn't projected on, so the other atoms' shares take in part of that weight.", "The d shell of Ce is wide enough to take in part of the neighbours' states, so its weight in the filled states can be too high.", "These states are calculated without spin–orbit coupling, which would split Ce 4f and Cs 5p.", "The remaining notes are on the crystal's structure and ground state.", "r²SCAN leaves the 4f electron of trivalent Ce at the Fermi level, which can make an insulator a metal. A partly filled 4f shell has several states in r²SCAN, and a calculation can end in one that is up to 0.1 eV per atom above the lowest."], "caution": "The crystal's structure or ground state is in some doubt; see the notes after the results.", "values": {"filled_shells": {"Cs 5p": {"electrons_per_atom": 6.0, "centre_eV": -7.75, "lower_mark_eV": -7.8, "upper_mark_eV": -7.1}, "Ce 5d": {"electrons_per_atom": 2.2, "centre_eV": null, "lower_mark_eV": null, "upper_mark_eV": -0.8}, "Ce 4f": {"electrons_per_atom": 1.0, "centre_eV": -0.82, "lower_mark_eV": -2.6, "upper_mark_eV": -0.1}, "Pd 4d": {"electrons_per_atom": 8.8, "centre_eV": -2.48, "lower_mark_eV": -4.5, "upper_mark_eV": -0.6}, "S 3p": {"electrons_per_atom": 4.6, "centre_eV": -2.38, "lower_mark_eV": -4.6, "upper_mark_eV": -0.5}}, "shares_within_0.3_eV_of_the_valence_band_top_percent": {"S 3p": 49, "Pd 4d": 35, "Ce 4f": 11, "Ce 5d": 2, "the rest": 3}, "shares_within_0.3_eV_of_the_conduction_band_bottom_percent": {"Ce 4f": 90, "S 3p": 5, "Pd 4d": 3, "Ce 5d": 1, "the rest": 1}, "shares_of_the_highest_filled_state_percent": {"S 3p": 55, "Pd 4d": 23, "Ce 4f": 18, "Ce 5d": 2, "the rest": 2}, "shares_of_the_lowest_empty_state_percent": {"Ce 4f": 94, "Pd 4d": 1, "Ce 5d": 1, "the rest": 3}}, "structure": {"cell": {"a": 9.818, "b": 15.003, "c": 17.096}, "sites": [["Cs", "8f", 0.25, 0.25, 0.25], ["Cs", "8h", 0, 0.2049, 0], ["Ce", "8i", 0, 0, 0.3319], ["Pd", "8g", 0.3236, 0, 0], ["Pd", "16n", 0.1609, 0, 0.1561], ["S", "16m", 0, 0.1053, 0.1981], ["S", "32p", 0.1932, 0.107, 0.4007]], "relaxed_in": "r²SCAN+rVV10", "starting_structure": "a guess, made by putting other elements into another crystal's structure, and relaxing or resizing it with learned potentials"}, "ground_state": {"method": "r²SCAN+rVV10", "program": "our DFT code", "energy_above_hull_meV_per_atom": 0, "magnetic_order": "none"}, "notes_on_the_results": {"notes": ["Part of Ce 5d lies far down, among the s bands, which pull its lower mark down to −12.0 eV, and can pull its centre too, which comes out at −3.43 eV, so neither is given as a value.", "The highest energy at which Cs 5p holds most of the states is −7.52 eV, and the next band begins 2.15 eV above that.", "The remaining notes are on the crystal's structure and ground state.", "At its size, the gap in r²SCAN+rVV10 is typically 20 to 40% too narrow, by our tests, and can be under half the real one.", "Its Ce comes out tetravalent, with no moment, which is doubtful in a compound without N, O, F or Cl: in our tests Ce was trivalent in all 30 such compounds that had a gap and a measured structure, though most of their formulas ask for that. So the real crystal, if it exists, may have moments on Ce, and then a narrower gap or none, whatever the method's usual error."]}, "run_times": {"this_property": ["Our DFT code, r²SCAN+rVV10 single point with density of states (24 atoms, 4×4×4 k-mesh, 8×8×8 k-mesh for the density of states): 3.5 min on 16 vCPUs (Intel Xeon)."]}}